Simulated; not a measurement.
{"property": "local vibrational modes of a defect", "host": "diamond", "formula": "C", "defect": "As on a site of C paired with N on a site of C", "symbol": "As_C–N_C", "charge": "+1", "space_group_of_the_host": "Fd-3m", "series": ["Local modes of N on a site of C paired with another defect, in diamond", "Local modes of As_C–N_C in diamond, by charge", "Local modes of As_C–N_C(+1) across hosts"], "method": "Every value is calculated by DFT, and not measured, in the plane-wave PAW program VASP 6.6.1, and is in the meta-GGA r²SCAN unless it's under another method's name. The cell has 96 sites, on the lattice of r²SCAN in our DFT code, with one mean-value k-point, a cutoff of 500 eV and the PAW files As_GW, C_GW_new and N_GW_new. Its charge has a uniform background, and its forces no correction for that. Each run began with a rough one in PBEsol, from neutral atoms, whose mismatch in charge can set off a BRMIX warning there. The form and spin that it starts from were the lowest at this charge in HSE06, in a search of many sites, shapes and spins in our DFT code, on an earlier build, in which this charge is stable for some Fermi levels. That leaves out states whose carrier spreads into the host's bands. Such a search misses a lower form in about 4% of cases. r²SCAN relaxed that start, and moved the light atom (N#1) by ±0.02 Å along three axes. The other force constants began as the perfect supercell's in r²SCAN, with guessed springs for new bonds. Those that a local mode needs were then calculated, by further moves along it, until at least 95% of it lay along calculated moves. That analysis is by our own code. To compare methods, the screened hybrid HSE06 and the GGAs PBEsol and RPBE were each set to relax the defect in that cell, and to move one light atom there along its stiffest axis. All keep that one lattice. Each method's own would change its values. There is no dispersion term, spin–orbit coupling, temperature or zero-point expansion of the lattice.", "lab_check": "For modes of heavier atoms, r²SCAN passed a check against 45 measured lines in semiconductors, with none in an oxide. It found no mode for one. Its harmonic values of the rest were 2.0% off on average and 9% at worst, and its changes between defects in one host were 8% off, with the right sign in 269 of the 270 that were over 3%. HSE06 was about 2% off, and PBEsol and RPBE 3 to 4% too low. Over both H and heavier atoms, 45 isotope shifts were 4.6% off. Most of the measured lines were read in abstracts, reviews and tables, and no mode in a gap of the host's bands was among them.", "known_error": "In 95 defects in oxides, nitrides and other crystals with wide gaps, a cell of about twice this size changed local modes by 0.5% on average and 2.6% at most, but for one that relaxed otherwise. A 2×2×2 k-mesh changed those of about 120 defects by 0.2% on average and 3% at most. Harder PAW files at 950 eV changed 115 defects' modes by 0.5% on average and 7% at most. Moving every atom changed three defects' by at most 0.2%. A mode near a band's edge can count as local in one cell and not in another, and one can be missed if it's weakly localised, above all in a gap, or if it lies mostly on a displaced neighbour. Under 1,000 cm⁻¹ HSE06's values, which come from its forces, are now and then rough. ", "definitions": "A local mode here lies outside the perfect crystal's phonon bands (over 1% above their top, or in a gap and 2.5% clear of them), and has at least 30% of its kinetic energy on the light atoms and their neighbours. The defect's other atoms may have modes of their own, which are given apart, and only where they were calculated and lie over 2% above the bands. The point group is that of the atoms within about 3 Å of the defect, to 0.05 Å. Modes that it makes degenerate are given as one, at their mean, since the cell's shape and its k-points can split them, and can lower the point group too. Wavenumbers are harmonic unless they're called anharmonic, and are for each element's commonest isotope. Whether a mode shows in infrared absorption or Raman scattering isn't calculated. A light atom's force constants and own wavenumbers are with every other atom held, along its three principal axes, and aren't lines of a spectrum. Its quartiles are those of the wavenumbers among which its kinetic energy along that axis is shared once all atoms move. Inside the host's bands these are rough, since they rest mostly on the perfect crystal's force constants, and are no sharp lines. A small v is a vacancy.", "structure_in_r²SCAN": {"shape": "One As lies on a 4-fold site of C, with 1 N at 1.71 Å and 3 C at 1.77 Å. One N lies 0.33 Å from a 4-fold site of C, with 2 C at 1.44 Å and 1 As at 1.71 Å. Those two atoms are 1.71 Å apart.", "point_group": "Cs", "atoms_Å": {"N#1": "0.000 0.000 0.000", "C#2": "0.888 -0.671 -0.911", "C#3": "-0.911 -0.665 0.896", "As#4": "-0.866 1.194 -0.867", "C#5": "1.040 1.407 1.040"}, "largest_force_left_eV/Å": 0.005}, "electrons_in_r²SCAN": {"net_spin_μB": 1, "moments_in_the_atoms'_spheres_μB": {"N#1": 0.16, "C#5": 0.47}, "least_gap_within_one_spin_at_the_k_point_eV": 2.72, "energies_of_other_net_spins_above_it_unrelaxed_eV": {"3 μB": 4.8}}, "top_of_the_host's_phonon_bands_in_r²SCAN": "1349 cm⁻¹, from the force constants of a perfect cell of 216 sites.", "local_modes": "In r²SCAN none was found about N#1, whose motion is shared among the host's own modes, or only weakly localised.", "light_atoms_in_r²SCAN": [{"atom": "N#1", "neighbours_Å": {"C#2": 1.438, "C#3": 1.44, "As#4": 1.711}, "principal_axes": [{"axis": "-0.40 0.85 -0.34", "force_constant_eV/Å²": 58.5, "own_wavenumber_cm⁻¹": 1065, "quartiles_cm⁻¹": [930, 1110, 1240]}, {"axis": "0.69 0.04 -0.72", "force_constant_eV/Å²": 46.9, "own_wavenumber_cm⁻¹": 954, "quartiles_cm⁻¹": [640, 920, 1210]}, {"axis": "-0.60 -0.52 -0.60", "force_constant_eV/Å²": 24.1, "own_wavenumber_cm⁻¹": 685, "quartiles_cm⁻¹": [500, 650, 740]}]}], "own_wavenumber_of_N#1_along_its_stiffest_axis": {"by_method_cm⁻¹": {"r²SCAN": 1065, "HSE06": 1074, "PBEsol": 1027, "RPBE": 1035}, "methods'_range_as_%_of_their_mean": 4.5}, "bonds_by_method_Å": {"mean from N#1 to C#2 and C#3": {"r²SCAN": 1.439, "HSE06": 1.436, "PBEsol": 1.439, "RPBE": 1.441}}, "host_crystal": {"primitive_cell_Å": ["0.0000 1.7799 -1.7799", "-1.7799 -1.7799 0.0000", "0.0000 1.7799 1.7799"], "supercell_matrices": {"96 sites": [[2, 4, 4], [0, 4, 1], [-2, 0, 3]]}}, "run_times": ["r²SCAN relaxation, force constants and local modes, in VASP, in the small cell (96 atoms): 1,678 s on 16 vCPUs (AMD EPYC).", "HSE06 relaxation and displacements, in VASP, in the small cell (96 atoms): 814 s on 32 vCPUs (Intel Xeon).", "PBEsol relaxation and displacements, in VASP, in the small cell (96 atoms): 270 s on 16 vCPUs (Intel Xeon).", "RPBE relaxation and displacements, in VASP, in the small cell (96 atoms): 452 s on 16 vCPUs (AMD EPYC).", "r²SCAN single point at another spin, in VASP, in the small cell (96 atoms): 140 s on 16 vCPUs (AMD EPYC)."]}